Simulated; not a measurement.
{"property": "ideal tensile strength", "host": "Mo", "host_structure": "bcc", "load": "tension along [1 0 0]", "guest": "Y on 1 of 16 Mo sites", "cell": "Mo15Y", "series": ["The ideal strength of bcc Mo in tension along [1 0 0], with a guest on 1 of 16 Mo sites", "The ideal strength of bcc Mo in tension along [1 0 0], by its share of Y on Mo sites"], "definition": "The crystal is stretched along [1 0 0], which is z, with its atoms and the other five stresses relaxed. The x axis is along [0 1 0]. The guests form an ordered, neutral superlattice, whether or not so much would dissolve. Its planes of guests can set the peak, so a random solution's strength may be quite different. The ideal strength is the first peak of the true stress against the engineering strain, along a path that keeps the cell's periodicity and the symmetry that the load leaves. It is an upper bound for a crystal with no defects, and real ones usually fail far below it.", "method": "r²SCAN, PBEsol and RPBE each relaxed the crystal and followed its own path, in VASP 6.6.1 (a patched build), in a cell of 16 atoms with 432 k-points and Methfessel–Paxton smearing of 0.2 eV. All values are from plane waves to 600 eV and the PAW datasets Mo_sv_GW and Y_sv. Stresses were corrected for the basis's Pulay stress. An optimiser of ours relaxed whatever the load's symmetry leaves free, until what was left should change the stress by about 1% or 0.02 GPa, though a point, even the peak, can be some 6% high where the crystal is about to give way. The highest point was then nudged, within that symmetry, and relaxed again more tightly. A fall of under 2% or 0.12 GPa isn't counted as a peak. The peak is the highest calculated point, so its strain can be off by half a step, and its stress can be about 2% low. The runs had no spin, and at the highest stress a start from parallel moments found no lower state. With no load, the cell was also relaxed from a shake, which found nothing over 0.015 eV lower. The pure host's path, on its own usual k-mesh, was tested near its highest stress, and further back if it was unstable there. The test took the phonons by finite displacements (Phonopy), at the 32 wavevectors of a supercell of 32 atoms with 216 k-points, and long waves in every direction from the elastic constants under that stress. It misses instabilities at other wavevectors, and any that has healed by that strain. Wavevectors are in the conventional cell's reciprocal vectors. There is no spin–orbit coupling, zero-point motion or temperature.", "known_errors": "Values of this sort haven't been checked against measurements. In a sample of cases, a finer k-mesh with less smearing moved most peaks by under 1%, but several metals' by up to 7%. Where a curve pauses, the mesh can also decide whether that pause counts as the first peak, and so change the value severalfold. Single points in a second code, our DFT code, on the same structures gave most peak stresses within 2%, and all over 1 GPa within 6%. A metal's first slope is less certain than its peak. In tests of a metal with a guest, the finer mesh moved changes from the pure host of under 20% by up to 2 percentage points, so a smaller change means little.", "peak_stress_GPa": {"r2SCAN": 25.5, "PBEsol": 24.6, "RPBE": 21.9}, "agreement": "The methods span 3.6 GPa, or 15% of their mean size.", "strain_at_the_peak_percent": {"r2SCAN": 12.5, "PBEsol": 12.5, "RPBE": 12.5}, "how_the_path_ends": {"r2SCAN, PBEsol and RPBE": "The stress passes through a smooth peak."}, "earlier_instability": "Whether a distortion that the path forbids sets in earlier wasn't tested. In r²SCAN, in the pure host, no tested phonon or long wave is clearly unstable at a strain of 12.5%, where the stress is 100% of its highest.", "pure_host_peak_stress_on_the_same_k_points_GPa": {"r2SCAN": 31.6, "PBEsol": 30.1, "RPBE": 27.4}, "change_from_the_pure_host_percent": {"r2SCAN": -19.2, "PBEsol": -18.4, "RPBE": -20.2}, "agreement_on_the_change": "The methods agree on the sign. They span 1.8 percentage points, or 9% of their mean size.", "unstrained_crystal": {"space_group": "Pm-3m (221)", "conventional_cell_to_which_the_indices_refer_as_a_mean_over_the_supercell": {"r2SCAN": {"a_ang": 3.182}, "PBEsol": {"a_ang": 3.159}, "RPBE": {"a_ang": 3.208}}, "volume_that_the_guest_adds_good_to_about_1_r2SCAN_ang3": 7.4, "structure_r2SCAN": {"cell_ang": [[0.0, 6.365, 0.0], [6.365, 0.0, 0.0], [0.0, 0.0, -6.365]], "atoms_ang": ["Mo 1.625 4.740 -4.740", "Mo 4.740 1.625 -4.740", "Mo 0.000 0.000 -3.182", "Mo 1.625 1.625 -1.625", "Mo 3.182 0.000 0.000", "Mo 0.000 3.182 0.000", "Mo 1.625 1.625 -4.740", "Mo 3.182 3.182 -3.182", "Mo 4.740 1.625 -1.625", "Mo 1.625 4.740 -1.625", "Mo 3.182 3.182 0.000", "Mo 4.740 4.740 -4.740", "Mo 0.000 3.182 -3.182", "Mo 3.182 0.000 -3.182", "Mo 4.740 4.740 -1.625", "Y 0.000 0.000 0.000"]}}, "path_r2SCAN": {"columns": ["strain_percent", "stress_GPa", "energy_meV_per_atom", "volume_change_percent", "strain_along_x_percent", "strain_along_y_percent", "the_Mo–Mo_bond_that_stretches_most_ang"], "rows": ["0.0 | 0.0 | 0.0 | 0.0 | 0.0 | 0.0 | 3.25", "1.0 | 3.54 | 1.8 | 0.5 | -0.2 | -0.2 | 3.287", "2.5 | 8.44 | 10.8 | 1.2 | -0.6 | -0.6 | 3.343", "5.0 | 15.4 | 40.5 | 2.5 | -1.2 | -1.2 | 3.441", "7.5 | 20.8 | 84.8 | 3.6 | -1.8 | -1.8 | 3.545", "10.0 | 24.6 | 139.6 | 4.7 | -2.5 | -2.5 | 3.655", "12.5 | 25.5 | 199.5 | 5.3 | -3.2 | -3.2 | 3.796", "15.0 | 25.0 | 258.4 | 5.8 | -4.1 | -4.1 | 3.936", "17.5 | 23.9 | 314.4 | 6.2 | -4.9 | -4.9 | 4.074"]}, "path_PBEsol_strain_percent_and_stress_GPa": "0.0 0.0; 1.0 3.51; 2.5 8.41; 5.0 15.5; 7.5 20.7; 10.0 24.3; 12.5 24.6; 15.0 24.0", "path_RPBE_strain_percent_and_stress_GPa": "0.0 0.0; 1.0 3.14; 2.5 7.5; 5.0 13.7; 7.5 18.5; 10.0 21.5; 12.5 21.9; 15.0 21.5; 17.5 20.2", "at_the_highest_stress_r2SCAN": {"space_group": "P4/mmm (123)", "stresses_xx_yy_zz_yz_xz_xy_GPa_tension_positive": [0.0, 0.0, 25.5, 0.0, 0.0, 0.0], "bonds_in_the_cell_with_their_lengths_unstrained_and_here_ang": ["4 Mo–Mo: 3.25 to 3.80", "2 Mo–Y: 3.18 to 3.58", "6 Mo–Mo: 3.18 to 3.58", "4 Mo–Mo: 3.12 to 3.36", "8 Mo–Mo: 2.74 to 2.86", "16 Mo–Mo: 2.78 to 2.89", "8 Mo–Y: 2.81 to 2.92", "4 more sets", "12 Mo–Mo: 3.18 to 3.08", "4 Mo–Y: 3.18 to 3.08", "8 Mo–Mo: 3.25 to 3.13"], "structure": {"cell_ang": [[0.0, 6.158, 0.0], [6.158, 0.0, 0.0], [0.0, 0.0, -7.16]], "atoms_ang": ["Mo 1.566 4.592 -5.262", "Mo 4.592 1.566 -5.262", "Mo 0.000 0.000 -3.580", "Mo 1.566 1.566 -1.898", "Mo 3.079 0.000 0.000", "Mo 0.000 3.079 0.000", "Mo 1.566 1.566 -5.262", "Mo 3.079 3.079 -3.580", "Mo 4.592 1.566 -1.898", "Mo 1.566 4.592 -1.898", "Mo 3.079 3.079 0.000", "Mo 4.592 4.592 -5.262", "Mo 0.000 3.079 -3.580", "Mo 3.079 0.000 -3.580", "Mo 4.592 4.592 -1.898", "Y 0.000 0.000 0.000"]}}, "run_times": ["r²SCAN relaxation of the crystal, in VASP, 2 runs (1 atoms): 29 to 178 s each on 16 vCPUs (AMD EPYC).", "r²SCAN relaxations of the crystal with its guest, in VASP (16 atoms): 2,053 s on 32 vCPUs (AMD EPYC).", "r²SCAN relaxations along the path, in VASP, 4 runs (16 atoms): 1,188 to 1,828 s each on 32 vCPUs (AMD EPYC).", "r²SCAN relaxations along the path, in VASP, 2 runs (1 atoms): 404 to 839 s each on 16 vCPUs (AMD EPYC).", "r²SCAN phonons and stiffness of the unstrained crystal, in VASP (32 atoms): 2,504 s on 32 vCPUs (Intel Xeon).", "r²SCAN phonons and stiffness of the strained crystal, in VASP (32 atoms): 2,670 s on 32 vCPUs (Intel Xeon).", "r²SCAN single point at the peak, and a trial of moments, in VASP (16 atoms): 956 s on 32 vCPUs (Intel Xeon).", "PBEsol relaxation of the crystal, in VASP (16 atoms): 447 s on 32 vCPUs (AMD EPYC).", "PBEsol relaxations along the path, in VASP, 2 runs (16 atoms): 1,226 to 1,328 s each on 32 vCPUs (Intel Xeon).", "PBEsol relaxation of the crystal, in VASP (1 atoms): 20 s on 16 vCPUs (AMD EPYC).", "PBEsol relaxations along the path, in VASP (1 atoms): 135 s on 16 vCPUs (AMD EPYC).", "RPBE relaxation of the crystal, in VASP (16 atoms): 566 s on 32 vCPUs (AMD EPYC).", "RPBE relaxations along the path, in VASP, 2 runs (16 atoms): 1,295 to 1,592 s each on 32 vCPUs (AMD EPYC, Intel Xeon).", "RPBE relaxation of the crystal, in VASP (1 atoms): 20 s on 16 vCPUs (AMD EPYC).", "RPBE relaxations along the path, in VASP (1 atoms): 184 s on 16 vCPUs (AMD EPYC)."]}